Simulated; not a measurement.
{"formula": "Ba2AgF6", "space_group": "Cmce", "property": "orbital make-up of the electronic states", "method": {"name": "r²SCAN, with Löwdin's projections of the states", "program": "our DFT code", "known_error": "In our tests on 61 crystals, our DFT code and VASP agreed within 0.05 eV on a centre and 1 point on a share nine times in ten, but another choice of orbitals often changes a share by 10 to 60% of itself, and typically moves a centre by 0.1 eV, or by 0.3 for an early metal's d and 0.7 for a metal's p."}, "notes": ["Our DFT code projects the states on free atoms' orbitals, made orthogonal by Löwdin's method, and our own script averages over energy, so counts and shares are approximate.", "A shell's centre is the mean energy of the middle 80% of its filled states, over all its element's atoms, and its marks are the means around their 10% and 90% points. Its count includes its share of the bonds, so a formally empty shell has one too.", "What a shell has below the lowest energy that is counted, as in the 2s bands of N, O and F, is left out, so its count can be short.", "Energies are from the valence-band top, and states are counted down to −12 eV, or −17 for Ba 5p. A shell may have gaps between its marks, so its centre is a mean and needn't be a level. Weight in a distant band can pull a mark far out, and the centre too.", "The shares of the highest filled and the lowest empty state are means over any states that are degenerate with them. Those within 0.3 eV can differ, since a flatter band nearby can outweigh that state.", "The rest of the states lies in shells that aren't named, such as most elements' outer s, or in no orbital, as between the atoms. Most metals' empty p shells aren't projected on, so their neighbours' counts and shares take in part of that weight.", "The empty d shell of Ba is projected on for the shares, and not for the counts.", "The d shell of Ba is wide enough to take in part of the neighbours' states, so its weight in the filled states can be too high.", "These states are calculated without spin–orbit coupling, which would split Ba 5p.", "The remaining notes are on the crystal's structure and ground state.", "r²SCAN can choose the wrong magnetic order, or give one to a crystal that really has none."], "caution": "The crystal's structure or ground state is in some doubt; see the notes after the results.", "values": {"filled_shells": {"Ag 4d": {"electrons_per_atom": 9.3, "centre_eV": -2.72, "lower_mark_eV": -5.0, "upper_mark_eV": -0.7}, "Ba 5p": {"electrons_per_atom": 5.9, "centre_eV": -10.31, "lower_mark_eV": -10.5, "upper_mark_eV": -9.3}, "F 2p": {"electrons_per_atom": 5.8, "centre_eV": -2.96, "lower_mark_eV": -4.6, "upper_mark_eV": -1.8}}, "shares_within_0.3_eV_of_the_valence_band_top_percent": {"F 2p": 50, "Ag 4d": 48, "the rest": 2}, "shares_within_0.3_eV_of_the_conduction_band_bottom_percent": {"Ag 4d": 56, "F 2p": 41, "Ba 5d": 1, "the rest": 2}, "shares_of_the_highest_filled_state_percent": {"F 2p": 51, "Ag 4d": 47, "the rest": 1}, "shares_of_the_lowest_empty_state_percent": {"Ag 4d": 57, "F 2p": 38, "Ba 5d": 1, "the rest": 4}, "other_spins_edge_below_the_valence_band_top_eV": 0.24, "other_spins_edge_above_the_conduction_band_bottom_eV": 3.63, "top_and_bottom_have_opposite_spins": true}, "structure": {"cell": {"a": 15.765, "b": 6.094, "c": 6.123}, "sites": [["Ag", "4a", 0, 0, 0], ["Ba", "8d", 0.344, 0, 0], ["F", "8d", 0.1311, 0, 0], ["F", "8e", 0.25, 0.2481, 0.25], ["F", "8f", 0, 0.1829, 0.6422]], "relaxed_in": "r²SCAN", "starting_structure": "a guess, made by putting other elements into another crystal's structure, and relaxing or resizing it with learned potentials"}, "ground_state": {"method": "r²SCAN", "program": "our DFT code", "energy_above_hull_meV_per_atom": 14, "magnetic_order": "ferromagnetic", "kind_of_order_is_decided_in_this_method": false}, "notes_on_the_results": {"notes": ["The highest energy at which Ba 5p holds most of the states is −9.99 eV, and the next band begins 4.15 eV above that.", "The remaining notes are on the crystal's structure and ground state.", "The magnetic order is undecided, since the lowest states are too close to rank with confidence.", "Without a U, the gap in r²SCAN of a compound with moments on an open d shell can be several times too narrow."]}, "run_times": {"this_property": ["Our DFT code, r²SCAN single point with density of states, 2 runs (18 atoms, 100 k-points, 900-point k-mesh for the density of states, spin-polarised): 67 to 71 s each on 16 vCPUs (AMD EPYC).", "Of these, the runs added for the analysis of the shells (methods run: r²SCAN) used 18 vCPU-minutes.", "Of these, the runs added for the analysis of the band edges (methods run: r²SCAN) used 19 vCPU-minutes.", "A calculation may also rest on runs that weren't added for it."]}}